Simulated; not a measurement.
{"formula": "K5PoO6", "space_group": "C2/m", "property": "magnetic ground state among collinear orders", "method": {"name": "r²SCAN", "program": "dft", "known_error": "On oxides and halides that come out as metals without a U in our tests, it told rightly whether a magnet has a net moment or is an antiferromagnet in 25 of 44, and gave moments to 32 of 38 that have no magnetic order."}, "notes": ["The moments are spins alone, and a site's is that within a sphere whose radius is about 0.4 of its atom's shortest bond.", "A label such as O1 counts that element's sites, in the structure's order.", "The values with spin–orbit coupling rest on a further run, with no atom moved and the spins started along c. All the others leave it out.", "Nearly all the compounds of Po from which the hull is built are copies of like elements' compounds, so a missing competing phase is likelier than usual.", "Without a U, r²SCAN can turn an insulating oxide or halide with moments into a metal.", "r²SCAN can give a metal moments that are too large, or that the real one lacks, and can choose the wrong order."], "caution": "Some of these results are doubtful; see the notes after them.", "values": {"magnetic_order": "ferromagnetic", "kind_of_order_is_decided_in_this_method": false, "net_moment_μB_per_formula_unit": 1.0, "magnetisation_T": 0.054, "site_moments_μB": {"O1": 0.19, "O2": 0.14}, "spin_polarisation_at_fermi_level_percent": -100, "whole_band_gap_of_the_insulating_spin_eV": 2.16, "with_spin_orbit": {"sizes_of_spin_moments_μB": {"O": 0.16}, "net_spin_moment_μB_per_formula_unit": 1.0}, "without_it_on_the_same_k_points": {"sizes_of_spin_moments_μB": {"O": 0.16}, "net_spin_moment_μB_per_formula_unit": 1.0}, "list_of_orders": [{"order": "parallel spins", "energy_meV_per_magnetic_atom": 0}, {"order": "spins opposed in none of the O1–O1 pairs at 3.74 Å, none at 3.97 Å and all at 6.07 Å", "energy_meV_per_magnetic_atom": 1.2}, {"order": "spins opposed in all of the O1–O1 pairs at 3.74 Å, none at 3.97 Å and none at 6.07 Å", "energy_meV_per_magnetic_atom": 1.2}, {"order": "spins opposed in none of the O1–O1 pairs at 3.74 Å, all at 3.97 Å and half at 6.07 Å", "energy_meV_per_magnetic_atom": 1.5}]}, "structure": {"cell": {"a": 6.556, "b": 11.172, "c": 6.371, "beta": 110.97}, "sites": [["K", "2a", 0, 0, 0], ["K", "4g", 0, 0.3263, 0], ["K", "4h", 0, 0.1662, 0.5], ["Po", "2d", 0, 0.5, 0.5], ["O", "4i", 0.312, 0, 0.6997], ["O", "8j", 0.1974, 0.3692, 0.7035]], "relaxed_in": "r²SCAN", "starting_structure": "a guess, made by putting other elements into another crystal's structure, with its cell estimated from like compounds, by learned potentials and a fit to DFT's volumes"}, "ground_state": {"method": "r²SCAN", "program": "dft", "energy_above_hull_meV_per_atom": 58}, "notes_on_the_results": {"notes": ["By their coarse meshes of k-points, the list's energies can be several meV off.", "The polarisation is averaged over about 0.1 eV, and is negative since it favours the minority spin.", "The magnetic order is undecided, since the lowest states are too close to rank with confidence. One of them has opposed spins and no net moment, and the values are for another.", "This is the lowest state found from 13 collinear starts. The list's distances and energies, per O, are from rougher runs with fewer k-points, on the structure relaxed from parallel spins. With the full k-points, and relaxed only where that promised a gain, the best other state lies 1.2 meV per O higher. The list leaves out further states, from +1.5 up.", "The ground state's Fermi level lies about 0.1 eV below a gap of about 1.7 eV, with 1 hole between them for every 12 atoms. It is a half-metal, with its gap in the majority spin."]}}